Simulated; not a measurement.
{"property": "ideal shear strength", "host": "HfO2", "host_structure": "tetragonal", "load": "shear on (0 1 0) along [0 0 1]", "series": ["Ideal strengths of tetragonal HfO2", "The ideal strength of tetragonal crystals in shear on (0 1 0) along [0 0 1]"], "definition": "The crystal's (0 1 0) planes, whose normal is z, are sheared evenly towards [0 0 1], which is x, with its atoms and the other five stresses relaxed. The ideal strength is the first peak of the true stress against the engineering strain, along a path that keeps the cell's periodicity and the symmetry that the load leaves. It is an upper bound for a crystal with no defects, and real ones usually fail far below it.", "method": "r²SCAN, PBEsol and RPBE each relaxed the crystal and followed its own path, in VASP 6.6.1 (a patched build), in a cell of 6 atoms with 256 k-points and Gaussian smearing of 0.07 eV. All values are from plane waves to 600 eV and the PAW datasets Hf_sv_GW and O_GW_new. Stresses were corrected for the basis's Pulay stress. An optimiser of ours relaxed whatever the load's symmetry leaves free, until what was left should change the stress by about 1% or 0.02 GPa, though a point, even the peak, can be some 6% high where the crystal is about to give way. The highest point was then nudged, within that symmetry, and relaxed again more tightly. A fall of under 2% or 0.03 GPa isn't counted as a peak. The peak is the highest calculated point, so its strain can be off by half a step, and its stress can be about 2% low. HSE06 is a single point at r²SCAN's peak, on 54 k-points. Its stress is the slope of its energy along that path, with r²SCAN's change to the finer mesh added, so it only estimates its own peak. The runs had no spin. r²SCAN's path was tested near its highest stress, and further back if it was unstable there. The test took the phonons by finite displacements (Phonopy), at the 4 wavevectors of a supercell of 24 atoms with 27 k-points, and long waves in every direction from the elastic constants under that stress. It misses instabilities at other wavevectors, and any that has healed by that strain. Wavevectors are in the conventional cell's reciprocal vectors. Gaps are those on the k-mesh. There is no spin–orbit coupling, zero-point motion or temperature.", "known_errors": "On the cases calculated so far, the main method missed its check against published measurements, most of them taken from abstracts or at second hand: a crystal's lowest limit in shear differed from the stress at an indenter's first pop-in by 38% (1.9 GPa) at the median of 22 crystals, and was the higher in 12, and the order was right in 83% of the pairs whose measurements differ by over 30%. In a sample of cases, a finer k-mesh with less smearing moved most peaks by under 1%, but several metals' by up to 7%. Where a curve pauses, the mesh can also decide whether that pause counts as the first peak, and so change the value severalfold. Single points in a second code, our DFT code, on the same structures gave most peak stresses within 2%, and all over 1 GPa within 6%. Where PBEsol's peak was estimated in the same way as HSE06's, as a test, it missed that functional's own by 1% at the median, but by over 10% in a few cases.", "peak_stress_GPa": {"r2SCAN": 0.56, "PBEsol": 0.79, "RPBE": null, "HSE06": 0.41}, "agreement": "The methods span 0.38 GPa, or 65% of their mean size.", "strain_at_the_peak_percent": {"r2SCAN": 3.5, "PBEsol": 4.4, "RPBE": null}, "how_the_path_ends": {"r2SCAN and PBEsol": "The stress passes through a smooth peak.", "RPBE": "The crystal gave way before a strain of 0.35%, so it has no strength under this load that could be resolved."}, "earlier_instability": "In r²SCAN no tested phonon or long wave is clearly unstable at a strain of 3.5%, where the stress is 100% of its highest.", "peak_stress_over_modulus_under_this_load_r2SCAN": 0.024, "unstrained_crystal": {"space_group": "P4_2/nmc (137)", "conventional_cell_to_which_the_indices_refer": {"r2SCAN": {"a_ang": 3.572, "c_ang": 5.181}, "PBEsol": {"a_ang": 3.565, "c_ang": 5.152}, "RPBE": {"a_ang": 3.626, "c_ang": 5.326}}, "modulus_under_this_load_from_the_elastic_constants_r2SCAN_GPa": 23.0, "the_same_from_a_parabola_through_the_path's_first_three_points_r2SCAN_GPa": 24.4, "structure_r2SCAN": {"cell_ang": [[0.0, 3.572, 0.0], [0.0, 0.0, 3.572], [5.181, 0.0, 0.0]], "atoms_ang": ["Hf 0.000 0.000 0.000", "Hf 2.590 1.786 1.786", "O 1.030 0.000 1.786", "O 3.620 0.000 1.786", "O 1.561 1.786 0.000", "O 4.151 1.786 0.000"]}}, "path_r2SCAN": {"columns": ["strain_percent", "stress_GPa", "energy_meV_per_atom", "volume_change_percent", "strain_along_z_percent", "the_Hf–O_bond_that_stretches_most_ang", "gap_eV"], "rows": ["0.0 | 0.0 | 0.0 | 0.0 | 0.0 | 2.372 | 5.23", "1.4 | 0.3 | 0.1 | 0.0 | 0.0 | 2.406 | 5.24", "2.4 | 0.47 | 0.4 | 0.1 | 0.1 | 2.436 | 5.24", "3.0 | 0.53 | 0.6 | 0.2 | 0.2 | 2.452 | 5.24", "3.5 | 0.56 | 0.8 | 0.3 | 0.3 | 2.469 | 5.24", "3.9 | 0.55 | 1.0 | 0.3 | 0.4 | 2.484 | 5.24", "4.4 | 0.53 | 1.1 | 0.4 | 0.4 | 2.5 | 5.24", "5.2 | 0.39 | 1.4 | 0.6 | 0.6 | 2.535 | 5.25", "7.0 | -0.15 | 1.6 | 1.1 | 1.1 | 2.612 | 5.28"]}, "tests_of_stability_r2SCAN": {"columns": ["strain_percent", "lowest_phonon", "stiffness_of_the_softest_long_wave_GPa"], "rows": ["3.5 | 1.91 THz at q = (0.5, 0.5, 0) | 6.5"]}, "path_PBEsol_strain_percent_and_stress_GPa": "0.0 0.0; 1.4 0.38; 2.4 0.62; 3.0 0.71; 3.5 0.77; 4.4 0.79; 4.8 0.77; 5.2 0.72; 7.0 0.22", "path_RPBE_strain_percent_and_stress_GPa": "0.0 0.0; 0.35 -0.06", "at_the_highest_stress_r2SCAN": {"space_group": "P2_1/m (11)", "stresses_xx_yy_zz_yz_xz_xy_GPa_tension_positive": [0.02, 0.0, -0.01, 0.0, 0.56, 0.0], "bonds_in_the_cell_with_their_lengths_unstrained_and_here_ang": ["2 Hf–O: 2.37 to 2.47", "2 Hf–O: 2.06 to 2.07", "6 Hf–O: 2.06 to 2.06", "4 Hf–O: 2.37 to 2.37", "2 Hf–O: 2.37 to 2.31"], "structure": {"cell_ang": [[0.0, 3.565, 0.0], [0.125, 0.0, 3.582], [5.191, 0.0, 0.0]], "atoms_ang": ["Hf 0.007 0.000 0.047", "Hf 2.651 1.782 1.744", "O 1.089 0.000 1.794", "O 3.681 0.000 1.785", "O 1.569 1.782 -0.003", "O 4.168 1.782 0.006"]}}, "gaps_there_on_HSE06's_mesh_eV": {"HSE06": 6.3, "r2SCAN": 5.26}, "run_times": ["r²SCAN relaxation of the crystal, in VASP (6 atoms): 174 s on 16 vCPUs (AMD EPYC).", "r²SCAN relaxations along the path, in VASP (6 atoms): 860 s on 16 vCPUs (AMD EPYC).", "HSE06 single point at the peak, in VASP (6 atoms): 317 s on 32 vCPUs (AMD EPYC).", "r²SCAN single point at the peak, in VASP (6 atoms): 27 s on 16 vCPUs (Intel Xeon).", "r²SCAN phonons and stiffness of the unstrained crystal, in VASP (24 atoms): 403 s on 32 vCPUs (AMD EPYC).", "r²SCAN phonons and stiffness of the strained crystal, in VASP (24 atoms): 1,299 s on 32 vCPUs (AMD EPYC).", "PBEsol relaxation of the crystal, in VASP (6 atoms): 78 s on 16 vCPUs (AMD EPYC).", "PBEsol relaxations along the path, in VASP (6 atoms): 487 s on 16 vCPUs (AMD EPYC).", "RPBE relaxation of the crystal, in VASP (6 atoms): 86 s on 16 vCPUs (AMD EPYC).", "RPBE relaxations along the path, in VASP (6 atoms): 113 s on 16 vCPUs (AMD EPYC)."]}